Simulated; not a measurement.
{"formula": "Sr3Cu2Al9", "space_group": "Immm", "property": "plasma frequency and Fermi velocity", "method": {"name": "r²SCAN", "program": "The DFT code and BoltzTraP2 26.3.1", "known_error": "In our tests on 28 metals, its plasma frequencies missed the measured ones by 13% in the median and were mostly too high, most of all in the magnets Fe and FeSn, at 1.7 and 2.6 times the measured."}, "notes": ["BoltzTraP2 interpolated the bands from 901 irreducible k-points. The sums over the Fermi surface are at 300 K, without spin–orbit coupling. The plasma frequency is Drude's, unscreened. All electrons are taken to have one mean free path λ, which isn't calculated. Correlations that make electrons heavier are left out."], "values": {"plasma_frequency_eV": 3.96, "rms_fermi_velocity_1e5_m_per_s": 5.93, "resistivity_times_mean_free_path_1e-16_ohm_m2": 19.3, "lowest_plasma_frequency_eV": 3.47, "highest_plasma_frequency_eV": 4.29, "resistivity_times_mean_free_path_along_best_axis_1e-16_ohm_m2": 16.5, "resistivity_times_mean_free_path_along_worst_axis_1e-16_ohm_m2": 23.4}, "structure": {"cell": {"a": 4.43, "b": 10.332, "c": 12.713}, "sites": [["Sr", "2a", 0, 0, 0], ["Sr", "4i", 0, 0, 0.3095], ["Cu", "4h", 0, 0.2198, 0.5], ["Al", "2d", 0.5, 0, 0.5], ["Al", "8l", 0, 0.2815, 0.1204], ["Al", "8l", 0, 0.3572, 0.3358]], "relaxed_in": "r²SCAN", "starting_structure": "a guess, made by putting other elements into a known structure and scaling its cell"}, "ground_state": {"method": "r²SCAN", "program": "dft", "energy_above_hull_meV_per_atom": 95, "magnetic_order": "none"}, "notes_on_the_results": {"notes": ["The plasma frequency is 4.29 eV along a, 4.08 along b and 3.47 along c, with a root mean square of 3.96. On their own k-mesh, these sums have 0.36 states per eV and atom at the Fermi level.", "The resistivity times λ is 16.5 × 10⁻¹⁶ Ω m² along a, 19.2 along b and 23.4 along c, with a harmonic mean of 19.3."]}, "run_times": {"this_property": ["r²SCAN single point with band energies, 7 runs (14 atoms, 160 k-points): from 9 s (bands at 54 k-points) to 22 s (bands at 901 k-points) on 16 vCPUs (AMD EPYC), summing to 1.8 min.", "BoltzTraP2, band interpolation and Boltzmann transport, 4 runs (14 atoms, 8 bands): from 3 s (54 irreducible k-points) to 9 s (901 irreducible k-points) on 4 vCPUs (AMD EPYC), summing to 20 s.", "Together these used 30 vCPU-minutes."]}}